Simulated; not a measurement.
{"film": "amorphous In–Ga–Zn oxide (In:Ga:Zn = 2:1:2)", "defect": "one added F", "series": "Added F atoms in amorphous In–Ga–Zn oxide (In:Ga:Zn = 2:1:2), from site to site", "method": "Plane-wave PAW DFT in our DFT code, at the one k-point (¼, ¼, ¼) and at the film's own fixed lattice. r²SCAN found the structures, with the middle of a smooth cutoff at 330 eV in the searches and then at 540 eV. HSE06, DD-PBE0 and HISS are single points at those structures, at 510 eV. DD-PBE0 has 1/ε∞ = 0.265 of exact exchange, by the film's calculated ε∞, and HISS is a double range-separated hybrid. An even number of electrons was relaxed without spin, and then tested for a lower magnetic state in r²SCAN, but not in the hybrids. \"HSE06, relaxed\" is no single point, but has each structure converged again in HSE06. At each charge DFT relaxed starting structures about the site. Where a first round of those gave a form of the wanted sort, with an even number of electrons, a learned potential proposed more. The lowest form of that sort was taken, which needn't be the lowest in the cell. Where hops were searched, it then settled, step by step, into any lower minimum that it reaches with its charge kept, either over less than 0.2 eV or, if that minimum is no hop away, by a way no higher than its lowest hop. The film wasn't annealed about it. Only the ion F⁻ was searched, between the film's atoms or in the place of an O that it pushes out. The first starts lay within about 3.5 Å of the chosen O, and were followed wherever they relaxed to. A hop moves the defect by over 1.5 Å, or changes which anions are bonded to each other. It keeps its charge all the way, and in r²SCAN has a barrier back of at least 0.15 eV. Ways on which the charge leaves for a band weren't aimed at, and don't count. A move of under 2.5 Å counts only if the ion both loses a metal and gains one. Changing places with an O was hardly searched. A hop may only cross the void that it's in, and leaving that can take several times as much, so the lowest doesn't show how mobile it is. A hop's barrier is r²SCAN's highest saddle over the start, with no zero-point energy or correction for images. Where it has several, those within 0.1 eV of that one were tested too, and some lower ones, as where its prefactor is large. Its rate adds the waiting time over any of them that lengthens the wait by a quarter or more in some method. An untested one may still be the slowest. A rate is along that one way, and counts no time in any minimum but the start. A hop's end may fall further. A single hop may be undone, so these aren't the activation energies of diffusion. Climbing-image nudged elastic bands (NEBs) ran towards the likeliest neighbouring minima. A saddle was sought at each hump, and any that converged was relaxed down both sides, until saddles, or NEBs with no hump, joined the two ends, or a few rounds had run. The lowest hops found are given, with each sort of end in turn. Rates are from harmonic transition-state theory with quantum modes and no thermal expansion, times Skodje and Truhlar's tunnelling factor for a parabolic barrier. A prefactor is one saddle's rate divided by exp(−barrier/kT), so it includes the zero-point energy, which the barrier leaves out. Every method's rate has r²SCAN's prefactor, in which any other mode within 15 cm⁻¹ of zero counts as 15. The modes are the whole cell's, at the lower cutoff. Structures and charges are r²SCAN's. A way that was still unjoined after a few rounds of NEBs was dropped, unless those put it under every joined hop, in which case more were run. In, Ga and Zn count as bonded to O, F or N within 2.65, 2.35 and 2.5 Å, and to Cl within 0.35 more. Two anions are bonded within 2.1 Å, or 2.3 with Cl. A metal's count of O leaves out an added O₂. Its bond to O is broken or made if it passes that length by 0.15 Å on both sides.", "film's_making": "The film is modelled by 7 cubic, periodic and stoichiometric cells of 161 atoms, with no surface and no hydrogen of their own. A learned potential cooled each from a melt, at 10 K/ps from 1,900 to 700 K, at no pressure. 1 more of this film's cells was dropped for beginning to crystallise. r²SCAN relaxed the cells to zero pressure, though a cube keeps a shear stress of about 1 GPa, and aged them: it put a vacancy (neutral, and +2) or a proton at each O, or a hydride beside each metal atom, relaxed, undid that and relaxed again, and kept any form that was over 0.04 eV lower with no O–O or metal–metal bond. A wider search can still find lower ones. A sputtered or ALD film isn't made so, and its structure may differ.", "known_errors": "At 14 sites of seven such defects in two compositions, r²SCAN's search was repeated with about twice the starts and paths. Two, of F and Cl in an O's place, found lower starts and hadn't ended. Of the others' 14 lowest barriers, eight stayed within 0.05 eV, and six fell, by 3 to 23%, so a lower hop is often missed. Converged again in cells four times as large, in r²SCAN at the lower cutoff, 13 barriers moved by 0.06 eV (root mean square; 4% of their mean), and one of them by about 20%. Another, which moves 26 atoms, didn't converge there. At the same structures, 94 r²SCAN barriers, none of them O₂'s, differed in VASP by 0.05 eV (root mean square; 4% of their mean), and the oxide ion's by 9%. Against the RPA at the same structures, 131 barriers of F, Cl, N₂ and the oxide ion differed by 8% in r²SCAN, 4% in HSE06, 5% in DD-PBE0 and 14% in HISS (root mean squares, over their mean of 1.3 eV). These defects' prefactors weren't tested, and nor was the harmonic approximation.", "lab_check": "We know of no measured barrier or rate that is surely this defect's, so these values are unchecked.", "cell": {"atoms": "In28 Ga14 Zn28 O91", "side_Å": 12.62, "film's_density_g/cm³": 6.03}, "site": "cell 3, site 116, an O that was chosen at random, apart from its cell's others", "charges": [{"charge": "−1", "start": {"it_is": "a fluoride ion", "its_anions": [{"atom": "F", "its_metals_(and_how_many_O_each_has)": "Zn at 1.93 Å (4 O), In at 2.04 Å (4 O)", "Bader_charge_e": -0.77}]}, "search": "21 relaxations at neighbouring places, 29 NEBs and 31 saddles, some of which may be the same", "hops": [{"hop": "F moves to another place", "its_move_Å": 3.69, "its_metals": {"kept": "none", "lost": "InZn", "gained": "InZn2"}, "saddles_on_the_way": 2, "film's_change": {"furthest_move": "F by 3.69 Å", "move_over_0.5_Å": "1 F, 1 Zn and 3 O", "bonds_broken": "1 In–O and 2 Zn–O", "bonds_made": "1 In–O and 2 Zn–O"}, "saddle": {"its_unstable_mode_moves_most": "F", "its_anions": [{"atom": "F", "its_metals_(and_how_many_O_each_has)": "Zn at 1.95 Å (4 O), Zn at 2.08 Å (3 O), Zn at 2.12 Å (4 O)", "Bader_charge_e": -0.79}], "atoms_within_3.5_Å_of_the_moving_F_xyz": "F 0.00 0.00 0.00; Zn 0.26 -1.73 -0.87; Zn -1.96 0.68 -0.21; Zn 1.82 0.12 1.08; O -1.77 -0.88 -1.37; O 2.17 -0.83 -0.74; O -1.81 0.52 1.73; O 1.19 1.92 1.25; O 0.94 -0.99 2.47; Zn -0.65 2.16 1.71; In 1.95 0.69 -2.13; O -0.01 1.05 -2.77; In -1.20 -1.47 2.57", "imaginary_wavenumber_cm⁻¹": 93}, "end": {"it_is": "a fluoride ion", "its_anions": [{"atom": "F", "its_metals_(and_how_many_O_each_has)": "Zn at 1.99 Å (3 O), In at 2.25 Å (4 O), Zn at 2.28 Å (4 O)", "Bader_charge_e": -0.81}]}, "end_over_the_start_eV": {"r²SCAN": 0.37, "HSE06": 0.45, "DD-PBE0": 0.46, "HISS": 0.59, "HSE06, relaxed": 0.45}, "barrier_eV": {"r²SCAN": 1.01, "HSE06": 1.11, "DD-PBE0": 1.12, "HISS": 1.27, "HSE06, relaxed": 1.12}, "barrier's_range_across_methods": {"eV": 0.26, "percent_of_their_mean": 23}, "zero-point_change_eV": -0.04, "rates": {"100 °C": {"prefactor_THz": 4.9, "log10_of_the_rate_per_second": {"r²SCAN": -1.0, "HSE06": -2.3, "DD-PBE0": -2.5, "HISS": -4.5, "HSE06, relaxed": -2.4}, "range_in_decades": 3.5}, "250 °C": {"prefactor_THz": 4.1, "log10_of_the_rate_per_second": {"r²SCAN": 2.8, "HSE06": 2.0, "DD-PBE0": 1.8, "HISS": 0.4, "HSE06, relaxed": 1.9}, "range_in_decades": 2.5}, "400 °C": {"prefactor_THz": 3.8, "log10_of_the_rate_per_second": {"r²SCAN": 5.0, "HSE06": 4.3, "DD-PBE0": 4.2, "HISS": 3.1, "HSE06, relaxed": 4.2}, "range_in_decades": 1.9}}}, {"hop": "F moves to another place", "its_move_Å": 4.08, "its_metals": {"kept": "none", "lost": "InZn", "gained": "In3"}, "saddles_on_the_way": 2, "film's_change": {"furthest_move": "F by 4.08 Å", "move_over_0.5_Å": "1 F, 4 Zn and 7 O", "bonds_broken": "5 In–O and 4 Zn–O", "bonds_made": "3 In–O and 4 Zn–O"}, "saddle": {"its_unstable_mode_moves_most": "F", "its_anions": [{"atom": "F", "its_metals_(and_how_many_O_each_has)": "Zn at 2.01 Å (4 O), In at 2.07 Å (5 O), In at 2.26 Å (5 O)", "Bader_charge_e": -0.78}], "atoms_within_3.5_Å_of_the_moving_F_xyz": "F 0.00 0.00 0.00; Zn 1.70 0.84 0.66; In 0.38 -1.96 -0.57; In -1.73 1.41 0.33; O 0.31 2.33 0.39; O -2.35 -0.55 -0.47; O 1.72 -1.31 1.23; O -0.20 -0.91 -2.44; O -1.14 1.15 2.37; O 2.92 0.38 -0.93; Zn -0.45 0.97 -3.11; Zn 1.19 3.01 -1.18", "imaginary_wavenumber_cm⁻¹": 62}, "end": {"it_is": "a fluoride ion", "its_anions": [{"atom": "F", "its_metals_(and_how_many_O_each_has)": "In at 2.25 Å (5 O), In at 2.25 Å (5 O), In at 2.29 Å (5 O)", "Bader_charge_e": -0.81}]}, "end_over_the_start_eV": {"r²SCAN": 0.37, "HSE06": 0.47, "DD-PBE0": 0.49, "HISS": 0.69, "HSE06, relaxed": 0.47}, "barrier_eV": {"r²SCAN": 1.16, "HSE06": 1.18, "DD-PBE0": 1.2, "HISS": 1.37, "HSE06, relaxed": 1.18}, "barrier's_range_across_methods": {"eV": 0.21, "percent_of_their_mean": 17}, "zero-point_change_eV": -0.06, "rates": {"100 °C": {"prefactor_THz": 30.0, "log10_of_the_rate_per_second": {"r²SCAN": -2.2, "HSE06": -2.5, "DD-PBE0": -2.8, "HISS": -5.0, "HSE06, relaxed": -2.5}, "range_in_decades": 2.8}, "250 °C": {"prefactor_THz": 23.0, "log10_of_the_rate_per_second": {"r²SCAN": 2.2, "HSE06": 2.0, "DD-PBE0": 1.8, "HISS": 0.2, "HSE06, relaxed": 2.0}, "range_in_decades": 2.0}, "400 °C": {"prefactor_THz": 21.0, "log10_of_the_rate_per_second": {"r²SCAN": 4.6, "HSE06": 4.5, "DD-PBE0": 4.3, "HISS": 3.1, "HSE06, relaxed": 4.5}, "range_in_decades": 1.5}}}], "barriers_of_the_other_hops_that_were_found,_in_r²SCAN_at_the_lower_cutoff_eV": [1.25, 1.33, 1.86, 2.0, 2.06]}], "note_on_the_runs": "A run of rough relaxations has up to four, with the time of all and the steps of the longest.", "run_times": ["rough r²SCAN relaxations of a search, in our DFT code, 6 runs (162 atoms): 175 to 1,150 s each on 4 vCPUs (AMD EPYC, Intel Xeon).", "rough r²SCAN bands, with their saddles and descents, in our DFT code, 29 runs (162 atoms): 412 to 9,506 s each on 4 vCPUs (AMD EPYC, Intel Xeon).", "r²SCAN saddle search and single point, in our DFT code, 2 runs (162 atoms): 238 to 336 s each on 8 vCPUs (AMD EPYC, Intel Xeon).", "single points in HSE06, DD-PBE0, HISS, with the search for lower states, in our DFT code, 4 runs (162 atoms): 37 to 51 s each on one H100.", "HSE06 saddle search and single point, in our DFT code, 2 runs (162 atoms): 30 to 68 s each on one H100.", "r²SCAN relaxation and single point, in our DFT code, 2 runs (162 atoms): 240 to 312 s each on 8 vCPUs (Intel Xeon).", "HSE06 relaxation and single point, in our DFT code, 2 runs (162 atoms): 32 to 35 s each on one H100.", "the whole cell's rough r²SCAN force constants, by finite differences, in our DFT code, 3 runs (162 atoms): 183 to 224 s each on one H100."]}